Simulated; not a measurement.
{"formula": "MgMoRh6", "space_group": "P4/mmm", "property": "orbital make-up of the electronic states", "method": {"name": "r²SCAN, with Löwdin's projections of the states", "program": "our DFT code", "known_error": "In our tests on 61 crystals, our DFT code and VASP agreed within 0.05 eV on a centre and 1 point on a share nine times in ten, but another choice of orbitals often changes a share by 10 to 60% of itself, and typically moves a centre by 0.1 eV, or by 0.3 for an early metal's d and 0.7 for a metal's p."}, "notes": ["Our DFT code projects the states on free atoms' orbitals, made orthogonal by Löwdin's method, and our own script averages over energy, so counts and shares are approximate.", "A shell's centre is the mean energy of the middle 80% of its filled states, over all its element's atoms, and its marks are the means around their 10% and 90% points. Its count includes its share of the bonds, so a formally empty shell has one too.", "Energies are from the Fermi level, and states are counted down to −12 eV, or −17 for Mo 4d. A shell may have gaps between its marks, so its centre is a mean and needn't be a level. Weight in a distant band can pull a mark far out, and the centre too.", "Densities of states are of both spins, and are converged to about 5%, except beside narrow peaks and in dips. Those at the Fermi level are averaged over about 0.1 eV, so beside a steep edge they take in its tail.", "The rest of the states lies in shells that aren't named, such as most elements' outer s, or in no orbital, as between the atoms. Most metals' empty p shells aren't projected on, so their neighbours' counts and shares take in part of that weight."], "values": {"filled_shells": {"Mo 4d": {"electrons_per_atom": 5.0, "centre_eV": -3.18, "lower_mark_eV": -5.3, "upper_mark_eV": -0.7}, "Rh 4d": {"electrons_per_atom": 8.3, "centre_eV": -2.81, "lower_mark_eV": -5.0, "upper_mark_eV": -0.7}}, "states_at_the_fermi_level_per_eV_per_atom": 0.81, "mean_states_per_eV_per_atom_in_ranges_from_the_fermi_level": {"−1.5 to 0 eV": 1.26, "−0.3 to 0 eV": 0.94, "0 to 0.3 eV": 0.65, "0 to 1.5 eV": 0.74}, "shares_at_the_fermi_level_percent": {"Rh 4d": 73, "Mo 4d": 12, "the rest": 15}, "states_at_the_fermi_level_per_eV_per_atom_of_its_element": {"Mo 4d": 0.77, "Rh 4d": 0.79}}, "structure": {"cell": {"a": 5.435, "c": 3.813}, "sites": [["Mg", "1a", 0, 0, 0], ["Mo", "1c", 0.5, 0.5, 0], ["Rh", "2f", 0, 0.5, 0], ["Rh", "4k", 0.2555, 0.2555, 0.5]], "relaxed_in": "r²SCAN", "starting_structure": "a guess, made by putting other elements into another crystal's structure, and relaxing or resizing it with learned potentials"}, "ground_state": {"method": "r²SCAN", "program": "our DFT code", "energy_above_hull_meV_per_atom": 0, "magnetic_order": "none"}, "notes_on_the_results": {"notes": ["Within 1.5 eV of the Fermi level the density of states, per eV and atom and averaged over about 0.1 eV, is highest (1.77) at −1.00 eV. Within 1.5 eV of the Fermi level it is lowest (0.56) at +1.10 eV."]}, "run_times": {"this_property": ["Our DFT code, r²SCAN single point with density of states (8 atoms, 441 k-points, 2,448-point k-mesh for the density of states): 43 s on 4 vCPUs (AMD EPYC)."]}}